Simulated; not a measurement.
{"material": "P-4m2 HgCdTe₂(100) [zincblende (110)] on P6₃mc CuI(10-10)", "family": "junctions of semiconductors and insulators", "design": {"substrate": "CuI P6_3mc", "film": "HgCdTe2", "fit": 1}, "method": "One abrupt interface between two stoichiometric slabs in vacuum, at 0 K, with the film strained to the substrate. Indices are on the axes of each space group's standard setting. Each crystal was relaxed beforehand in r²SCAN+rVV10 in VASP. The learned potential PET-MAD ranked its faces and endings, and with D3 chose the arrangement, and but for magnetic metals and some other magnets set the film's thinning and inner displacements and each slab's far face, which DFT holds as they are. r²SCAN+rVV10 in our DFT code (PAW, 480 eV, dipole correction) relaxed up to 6 Å on each side of the interface, and the same atoms of each slab alone, for up to three pairs of endings. The values are those of the pair with the highest work of separation less the cost of its two cuts, which is the potential's less what the bare slabs gain in DFT. Band edges are those of the unstrained bulk crystals in HSE06, plus any spin–orbit shift from r²SCAN in VASP, lined up by the atoms' potentials in each slab's middle, and followed to the interface along any field there.", "check_against_measurements": {"summary": "The valence offsets were compared with published measurements on 103 pairs, whatever face was measured, and the conduction offsets on 40, many of them derived from measured gaps. They were 0.91 and 0.93 eV off (root mean square). Half of the valence offsets were within 0.38 eV, but 19 missed by over 1 eV, and the worst by 3.9 eV. Sorted afterwards, those with a face that is said to be made neutral by a partly filled plane, or with a warning of a field, did no better than predicting no change, and those with a gap of over 6 eV were about 1.2 eV off. The work and the dipole are unchecked. About a fifth of the library was added after this comparison: most of its magnets, ordered alloys and semimetals, every crystal of over 24 atoms, and those with Pr, Nd or a noble gas.", "properties": {"valence offset": {"bar": "missed, with a mean error in a change of 0.92 eV, against a bar of 0.35 and 1.76 for predicting no change", "least_change_taken_as_resolved": "0.95 eV"}, "conduction offset": {"bar": "missed, with a mean error in a change of 0.70 eV, against a bar of 0.35 and 1.42 for predicting no change", "least_change_taken_as_resolved": "0.95 eV"}}}, "warnings": ["Spin–orbit coupling may close or invert HgCdTe₂'s gap, which these edges don't allow for, so they may be out by a few tenths of an eV.", "HgCdTe₂ is a small ordered cell, which stands for a crystal whose mixed atoms are usually disordered. Its gap and band edges may differ from a random one's by a few tenths of an eV.", "Nothing tests whether the two crystals would react, or whether this interface could be grown. Other faces, endings or oxygen contents can give very different values."], "caution": "Some of these results are doubtful; see the notes after them.", "substrate": {"formula": "CuI", "space_group": "P6_3mc", "lattice_lengths_A": [4.216, 4.216, 6.964], "face": "(10-10)", "cells_in_the_ending": 1, "outer_planes_before_relaxing": "CuI, CuI at 1.2 Å", "hse06_gap_eV": 2.59, "r2scan_rvv10_gap_without_spin_orbit_coupling_eV": 1.72, "spin_orbit_coupling_included": true, "bare_ionisation_energy_eV": 5.59, "bare_electron_affinity_eV": 3.0}, "film": {"formula": "HgCdTe2", "space_group": "P-4m2", "lattice_lengths_A": [4.609, 4.609, 6.555], "face": "(100)", "cells_in_the_ending": 1, "outer_planes_before_relaxing": "CdTe, HgTe at 2.3 Å", "note": "The lattice lengths are the unstrained crystal's, and the bare levels the strained film's.", "hse06_gap_eV": 0.43, "r2scan_rvv10_gap_without_spin_orbit_coupling_eV": 0.29, "spin_orbit_coupling_included": true, "bare_ionisation_energy_eV": 5.06, "bare_electron_affinity_eV": 4.63}, "fit": "5 cells of HgCdTe₂(100) on 5 of CuI(10-10), with [011] along [1-21-3], in 146.8 Å² and 200 atoms; the film is strained by +1.6% and −4.3% in the plane and +1.3% along its normal", "values": {"valence_offset_eV": 0.12, "conduction_offset_eV": -2.05, "work_of_separation_J_per_m2": 0.11, "shortest_distance_across_A": 2.58, "interface_dipole_eV": -0.41, "alignment": "between types I and II, as the two valence edges are nearly level"}, "standard_errors": {"valence_offset_eV": 0.25, "conduction_offset_eV": 0.25, "interface_dipole_eV": 0.21, "shortest_distance_across_A": 0.01}, "definitions": {"valence_offset_eV": "The film's valence edge less the substrate's.", "conduction_offset_eV": "The film's conduction edge less the substrate's.", "work_of_separation_J_per_m2": "The energy to part the interface into two relaxed slabs, with the film still strained.", "shortest_distance_across_A": "The shortest distance between an atom of the substrate and one of the film.", "interface_dipole_eV": "How far joining raises the film's levels against the substrate's, from where a common vacuum level puts them.", "standard_errors": "Rough allowances for tied endings, a field in a slab, charge in r²SCAN's bands or a semimetal's gap on the k-mesh. They aren't statistical, and leave out the method's own error."}, "search": ["the learned potential PET-MAD, with D3's dispersion, relaxed 32 placings of 2 pairs of endings, and has a work of separation of 0.11 J/m² for this one", "CuI ends, before relaxing and in one cell of its face, in CuI, CuI at 1.2 Å", "HgCdTe₂ ends, before relaxing and in one cell of its face, in CdTe, HgTe at 2.3 Å", "HgCdTe₂'s indices are on its ordered cell's axes, and its (100) is the (110) face of its parent zincblende"], "other_endings": ["in the same DFT with HgCdTe₂ ending in HgTe, CdTe at 2.3 Å, which ranks 0.01 J/m² behind: valence offset −0.17 eV, conduction offset −2.33 eV, dipole −0.56 eV and work of separation 0.10 J/m² (its joined cell's furthest atom, of Cu, moved 1.39 Å; less sure, for charge in r²SCAN's own bands, a rearranged joined cell and a rearranged bare slab)", "another pair of endings ties with the first, in this ranking or in the potential's alone, so its values could have come first"], "bonding": "shortest distance across 2.58 Å (Te–Cu, the film's atom first); contacts within 1.17 times their covalent radii and 0.7 Å of both atoms' shortest: Te–Cu 1.4 per nm² at 2.58 Å", "structure": {"cell_A": [[4.216, 6.964, 0.0], [-16.864, 6.964, 0.0], [0.0, 0.0, 53.76]], "symbols": "Cu I Cu I Cu I Cu I Cu I Cu I Cu I Cu I Cu I Cu I Cu I Cu I Cu I Cu I Cu I Cu I Cu I Cu I Cu I Cu I Cu I Cu I Cu I Cu I Cu I Cu I Cu I Cu I Cu I Cu I Cu I Cu I Cu I Cu I Cu I Cu I Cu I Cu I Cu I Cu I Cu I Cu I Cu I Cu I Cu I Cu I Cu I Cu I Cu I Cu I Hg Te Cd Te Hg Te Cd Te Hg Te Cd Te Hg Te Cd Te Hg Te Cd Te Hg Te Cd Te Hg Te Cd Te Hg Te Cd Te Hg Te Cd Te Hg Te Cd Te Hg Te Cd Te Hg Te Cd Te Hg Te Cd Te Hg Te Cd Te Hg Te Cd Te Hg Te Cd Te Hg Te Cd Te Hg Te Cd Te Hg Te Cd Te Hg Te Cd Te Hg Te Cd Te Hg Te Cd Te Hg Te Cd Te Hg Te Cd Te Hg Te Cd Te", "substrate_atoms": 100, "positions_from_the_learned_potential_A": [[-13.17, 6.65, 8.13], [-12.8, 11.5, 6.81], [-10.69, 10.79, 8.08], [-11.0, 8.11, 8.07], [-10.47, 7.03, 10.34], [-10.55, 11.4, 10.59], [-12.65, 10.45, 11.75], [-12.65, 7.86, 11.75], [-8.43, 6.97, 14.19], [-8.43, 11.35, 14.19], [-10.54, 10.45, 15.4], [-10.54, 7.86, 15.4], [-10.54, 6.97, 17.84], [-10.54, 11.35, 17.84], [-12.62, 10.46, 19.12], [-12.66, 7.88, 19.03], [-8.48, 6.95, 21.36], [-8.33, 11.58, 21.58], [-10.49, 10.31, 21.43], [-10.47, 8.06, 22.55], [-8.96, 6.65, 8.13], [-8.58, 11.5, 6.81], [-6.47, 10.79, 8.08], [-6.79, 8.11, 8.07], [-6.25, 7.03, 10.34], [-10.55, 4.44, 10.59], [-8.43, 10.45, 11.75], [-8.43, 7.86, 11.75], [-4.22, 6.97, 14.19], [-8.43, 4.38, 14.19], [-6.32, 10.45, 15.4], [-6.32, 7.86, 15.4], [-6.32, 6.97, 17.84], [-10.54, 4.38, 17.84], [-8.49, 10.51, 19.24], [-8.44, 7.92, 18.97], [-4.17, 7.2, 21.46], [-8.63, 4.39, 21.58], [-6.55, 10.28, 22.97], [-6.4, 7.77, 22.55], [-4.74, 6.65, 8.13], [-8.58, 4.54, 6.81], [-6.47, 3.82, 8.08], [-2.57, 8.11, 8.07], [-2.03, 7.03, 10.34], [-6.33, 4.44, 10.59], [-8.43, 3.48, 11.75], [-4.22, 7.86, 11.75], [-0.0, 6.97, 14.19], [-4.22, 4.38, 14.19], [-6.32, 3.48, 15.4], [-2.11, 7.86, 15.4], [-2.11, 6.97, 17.84], [-6.32, 4.38, 17.84], [-8.4, 3.53, 19.15], [-4.21, 7.9, 18.99], [-0.07, 7.12, 21.49], [-4.23, 4.56, 21.57], [-6.39, 3.25, 21.78], [-2.12, 7.93, 22.82], [3.69, 6.65, 8.13], [-0.15, 4.54, 6.81], [1.96, 3.82, 8.08], [-15.22, 8.11, 8.07], [-14.68, 7.03, 10.34], [2.1, 4.44, 10.59], [0.0, 3.48, 11.75], [0.0, 0.9, 11.75], [-12.65, 6.97, 14.19], [-12.65, 11.35, 14.19], [2.11, 3.48, 15.4], [-14.76, 7.86, 15.4], [-14.76, 6.97, 17.84], [2.11, 4.38, 17.84], [-0.06, 3.56, 19.25], [0.02, 0.97, 18.93], [-12.71, 7.27, 21.57], [-12.72, 11.49, 21.48], [2.16, 3.58, 23.06], [-14.84, 7.99, 22.78], [-0.53, 6.65, 8.13], [-4.37, 4.54, 6.81], [-2.25, 3.82, 8.08], [-2.57, 1.15, 8.07], [2.18, 7.03, 10.34], [-2.11, 4.44, 10.59], [-4.22, 3.48, 11.75], [0.0, 7.86, 11.75], [-0.0, 0.0, 14.19], [-0.0, 4.38, 14.19], [-2.11, 3.48, 15.4], [-2.11, 0.9, 15.4], [2.11, 6.97, 17.84], [-2.11, 4.38, 17.84], [-4.14, 3.5, 19.24], [-0.02, 7.88, 18.99], [-16.75, 7.09, 21.36], [0.12, 4.55, 21.61], [-2.06, 3.3, 20.93], [-2.05, 1.13, 22.29], [-6.5, 5.01, 46.1], [-2.72, 9.39, 46.95], [-3.92, 8.8, 44.48], [-4.65, 6.04, 44.35], [-6.11, 5.25, 42.06], [-2.62, 9.48, 42.05], [-3.99, 8.71, 39.72], [-4.69, 5.98, 39.72], [-6.11, 5.25, 37.39], [-2.62, 9.48, 37.38], [-3.99, 8.71, 35.05], [-4.69, 5.98, 35.06], [-6.11, 5.25, 32.72], [-2.62, 9.48, 32.72], [-3.99, 8.71, 30.38], [-4.69, 5.98, 30.39], [-5.94, 5.32, 27.92], [-2.63, 9.55, 28.1], [-4.25, 8.45, 26.16], [-4.81, 5.85, 25.45], [-8.19, 9.19, 46.1], [-8.63, 6.61, 46.95], [-9.82, 6.01, 44.48], [-6.33, 10.22, 44.35], [-7.8, 9.43, 42.06], [-8.52, 6.69, 42.05], [-9.9, 5.92, 39.72], [-6.38, 10.15, 39.72], [-7.8, 9.43, 37.39], [-8.52, 6.69, 37.38], [-9.9, 5.92, 35.05], [-6.38, 10.15, 35.06], [-7.8, 9.43, 32.72], [-8.52, 6.69, 32.72], [-9.9, 5.92, 30.38], [-6.38, 10.15, 30.39], [-7.68, 9.64, 27.87], [-8.31, 6.85, 28.22], [-10.11, 5.98, 26.39], [-6.22, 10.33, 25.51], [1.09, 3.62, 46.1], [-16.21, 8.0, 46.95], [-0.55, 0.44, 44.48], [-13.92, 11.61, 44.35], [1.48, 3.86, 42.06], [-16.11, 8.08, 42.05], [-0.62, 0.35, 39.72], [-13.97, 11.55, 39.72], [1.48, 3.86, 37.39], [-16.11, 8.08, 37.38], [-0.62, 0.35, 35.05], [-13.97, 11.55, 35.06], [1.48, 3.86, 32.72], [-16.11, 8.08, 32.72], [-0.62, 0.35, 30.38], [-13.97, 11.55, 30.39], [1.56, 3.87, 27.94], [-16.12, 8.08, 28.03], [3.14, 7.18, 26.13], [-14.11, 11.46, 25.39], [-14.09, 6.4, 46.1], [-10.31, 10.79, 46.95], [-11.51, 10.19, 44.48], [-12.24, 7.44, 44.35], [-13.7, 6.64, 42.06], [-10.21, 10.87, 42.05], [-11.58, 10.1, 39.72], [-12.28, 7.37, 39.72], [-13.7, 6.64, 37.39], [-10.21, 10.87, 37.38], [-11.58, 10.1, 35.05], [-12.28, 7.37, 35.06], [-13.7, 6.64, 32.72], [-10.21, 10.87, 32.72], [-11.58, 10.1, 30.38], [-12.28, 7.37, 30.39], [-13.65, 6.7, 28.02], [-10.21, 10.88, 28.05], [-12.0, 9.83, 26.22], [-12.43, 7.2, 25.6], [-0.6, 7.8, 46.1], [-1.04, 5.21, 46.95], [-2.23, 4.62, 44.48], [-2.96, 1.86, 44.35], [-0.21, 8.04, 42.06], [-0.93, 5.3, 42.05], [-2.31, 4.53, 39.72], [-3.01, 1.8, 39.72], [-0.21, 8.04, 37.39], [-0.93, 5.3, 37.38], [-2.31, 4.53, 35.05], [-3.01, 1.8, 35.06], [-0.21, 8.04, 32.72], [-0.93, 5.3, 32.72], [-2.31, 4.53, 30.38], [-3.01, 1.8, 30.39], [-0.18, 8.16, 28.04], [-0.84, 5.35, 28.14], [-2.68, 4.34, 26.38], [-3.28, 1.77, 25.59]], "relaxed_positions_A": [[-13.17, 6.65, 8.13], [-12.8, 11.5, 6.81], [-10.69, 10.79, 8.08], [-11.0, 8.11, 8.07], [-10.47, 7.03, 10.34], [-10.55, 11.4, 10.59], [-12.65, 10.45, 11.75], [-12.65, 7.86, 11.75], [-8.43, 6.97, 14.19], [-8.43, 11.35, 14.19], [-10.54, 10.45, 15.4], [-10.54, 7.86, 15.4], [-10.54, 6.97, 17.84], [-10.54, 11.35, 17.84], [-12.61, 10.46, 19.12], [-12.66, 7.88, 19.04], [-8.5, 6.94, 21.34], [-8.34, 11.58, 21.58], [-10.49, 10.29, 21.42], [-10.47, 8.06, 22.57], [-8.96, 6.65, 8.13], [-8.58, 11.5, 6.81], [-6.47, 10.79, 8.08], [-6.79, 8.11, 8.07], [-6.25, 7.03, 10.34], [-10.55, 4.44, 10.59], [-8.43, 10.45, 11.75], [-8.43, 7.86, 11.75], [-4.22, 6.97, 14.19], [-8.43, 4.38, 14.19], [-6.32, 10.45, 15.4], [-6.32, 7.86, 15.4], [-6.32, 6.97, 17.84], [-10.54, 4.38, 17.84], [-8.49, 10.51, 19.22], [-8.43, 7.92, 18.97], [-4.18, 7.16, 21.47], [-8.61, 4.38, 21.59], [-6.51, 10.29, 22.91], [-6.41, 7.77, 22.56], [-4.74, 6.65, 8.13], [-8.58, 4.54, 6.81], [-6.47, 3.82, 8.08], [-2.57, 8.11, 8.07], [-2.03, 7.03, 10.34], [-6.33, 4.44, 10.59], [-8.43, 3.48, 11.75], [-4.22, 7.86, 11.75], [0.0, 6.97, 14.19], [-4.22, 4.38, 14.19], [-6.32, 3.48, 15.4], [-2.11, 7.86, 15.4], [-2.11, 6.97, 17.84], [-6.32, 4.38, 17.84], [-8.42, 3.53, 19.13], [-4.21, 7.9, 19.0], [-0.07, 7.12, 21.49], [-4.23, 4.54, 21.56], [-6.38, 3.25, 21.84], [-2.13, 7.91, 22.84], [3.69, 6.65, 8.13], [-0.15, 4.54, 6.81], [1.96, 3.82, 8.08], [-15.22, 8.11, 8.07], [-14.68, 7.03, 10.34], [2.1, 4.44, 10.59], [0.0, 3.48, 11.75], [0.0, 0.9, 11.75], [-12.65, 6.97, 14.19], [-12.65, 11.35, 14.19], [2.11, 3.48, 15.4], [-14.76, 7.86, 15.4], [-14.76, 6.97, 17.84], [2.11, 4.38, 17.84], [-0.05, 3.57, 19.23], [0.02, 0.98, 18.92], [-12.7, 7.25, 21.56], [-12.72, 11.48, 21.49], [2.17, 3.57, 23.02], [-14.84, 7.98, 22.78], [-0.53, 6.65, 8.13], [-4.37, 4.54, 6.81], [-2.25, 3.82, 8.08], [-2.57, 1.15, 8.07], [2.18, 7.03, 10.34], [-2.11, 4.44, 10.59], [-4.22, 3.48, 11.75], [0.0, 7.86, 11.75], [0.0, 0.0, 14.19], [0.0, 4.38, 14.19], [-2.11, 3.48, 15.4], [-2.11, 0.9, 15.4], [2.11, 6.97, 17.84], [-2.11, 4.38, 17.84], [-4.15, 3.5, 19.2], [-0.03, 7.89, 19.0], [-16.75, 7.08, 21.34], [0.1, 4.55, 21.63], [-2.05, 3.29, 20.92], [-2.04, 1.12, 22.29], [-6.5, 5.0, 46.09], [-2.72, 9.38, 46.94], [-3.92, 8.79, 44.46], [-4.64, 6.03, 44.33], [-6.11, 5.24, 42.04], [-2.61, 9.47, 42.03], [-3.99, 8.7, 39.7], [-4.69, 5.97, 39.7], [-6.11, 5.24, 37.37], [-2.61, 9.47, 37.37], [-3.99, 8.7, 35.03], [-4.69, 5.97, 35.04], [-6.11, 5.24, 32.7], [-2.61, 9.47, 32.7], [-3.99, 8.7, 30.37], [-4.69, 5.97, 30.37], [-5.94, 5.31, 27.91], [-2.63, 9.54, 28.08], [-4.25, 8.45, 26.11], [-4.8, 5.84, 25.44], [-8.19, 9.18, 46.09], [-8.62, 6.6, 46.94], [-9.82, 6.0, 44.46], [-6.33, 10.21, 44.33], [-7.79, 9.42, 42.04], [-8.52, 6.68, 42.03], [-9.89, 5.92, 39.7], [-6.38, 10.15, 39.7], [-7.79, 9.42, 37.37], [-8.52, 6.68, 37.37], [-9.89, 5.92, 35.03], [-6.38, 10.15, 35.04], [-7.79, 9.42, 32.7], [-8.52, 6.68, 32.7], [-9.89, 5.92, 30.37], [-6.38, 10.15, 30.37], [-7.67, 9.65, 27.83], [-8.3, 6.86, 28.22], [-10.1, 5.97, 26.39], [-6.22, 10.34, 25.47], [1.09, 3.61, 46.09], [-16.21, 7.99, 46.94], [-0.55, 0.43, 44.46], [-13.92, 11.61, 44.33], [1.48, 3.85, 42.04], [-16.1, 8.08, 42.03], [-0.62, 0.34, 39.7], [-13.97, 11.54, 39.7], [1.48, 3.85, 37.37], [-16.1, 8.08, 37.37], [-0.62, 0.34, 35.03], [-13.97, 11.54, 35.04], [1.48, 3.85, 32.7], [-16.1, 8.08, 32.7], [-0.62, 0.34, 30.37], [-13.97, 11.54, 30.37], [1.57, 3.88, 27.89], [-16.12, 8.08, 28.02], [3.15, 7.18, 26.1], [-14.09, 11.46, 25.36], [-14.09, 6.4, 46.09], [-10.31, 10.78, 46.94], [-11.51, 10.18, 44.46], [-12.23, 7.43, 44.33], [-13.69, 6.64, 42.04], [-10.2, 10.86, 42.03], [-11.58, 10.09, 39.7], [-12.28, 7.36, 39.7], [-13.69, 6.64, 37.37], [-10.2, 10.86, 37.37], [-11.58, 10.09, 35.03], [-12.28, 7.36, 35.04], [-13.69, 6.64, 32.7], [-10.2, 10.86, 32.7], [-11.58, 10.09, 30.37], [-12.28, 7.36, 30.37], [-13.65, 6.7, 28.0], [-10.2, 10.88, 28.04], [-11.99, 9.83, 26.2], [-12.42, 7.19, 25.59], [-0.6, 7.79, 46.09], [-1.03, 5.21, 46.94], [-2.23, 4.61, 44.46], [-2.96, 1.86, 44.33], [-0.2, 8.03, 42.04], [-0.93, 5.29, 42.03], [-2.3, 4.52, 39.7], [-3.01, 1.79, 39.7], [-0.2, 8.03, 37.37], [-0.93, 5.29, 37.37], [-2.3, 4.52, 35.03], [-3.01, 1.79, 35.04], [-0.2, 8.03, 32.7], [-0.93, 5.29, 32.7], [-2.3, 4.52, 30.37], [-3.01, 1.79, 30.37], [-0.18, 8.17, 28.01], [-0.83, 5.35, 28.12], [-2.68, 4.34, 26.37], [-3.27, 1.77, 25.58]], "largest_force_eV_per_A": 0.023}, "notes_on_the_results": {"known_limit": "Under HgCdTe₂(100), the ordered cell's planes have unlike shares of its two mixed elements, where a random alloy's are alike. So the bare levels and the values there belong to that ordering and ending, and needn't be the alloy's.", "warnings": ["In r²SCAN's narrower gaps the two crystals' bands overlap, so charge that passes between them may make the offsets too small.", "The joined cell has rearranged, moving an atom of Cu in CuI by 1.8 Å, and another search could end elsewhere.", "Alone, the slab of CuI has rearranged, moving an atom of Cu by 2.1 Å. Its bare levels are that slab's, and the work is measured against it."]}, "run_times": ["structure search with the learned potential PET-MAD and D3 (200 atoms): 373 s on 16 vCPUs (AMD EPYC).", "r²SCAN+rVV10 potentials and edges of a bulk crystal in our DFT code, 2 runs (4 atoms): 4 to 6 s each on 16 vCPUs (AMD EPYC).", "HSE06 band edges of a bulk crystal in our DFT code, 2 runs (4 atoms): 8 s each on 16 vCPUs (AMD EPYC).", "r²SCAN+rVV10 relaxation of a slab in our DFT code, 5 runs (100 to 200 atoms): 159 to 1,446 s each on 16 vCPUs (AMD EPYC, Intel Xeon).", "r²SCAN+rVV10 single point of a slab in our DFT code, 2 runs (200 atoms): 557 to 852 s each on 60 vCPUs (AMD EPYC, Intel Xeon).", "r²SCAN+rVV10 single point of a slab in our DFT code, 3 runs (100 atoms): 197 to 282 s each on 16 vCPUs (AMD EPYC, Intel Xeon)."]}